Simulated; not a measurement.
{"reaction": "SiHCl3 + SiHCl → SiH2ClSiCl3", "what": "Insertion in the gas: SiHCl inserts into the Si–H bond.", "about": "One reaction of two uncharged molecules in the gas. The first is a precursor for atomic layer or chemical vapour deposition, a fragment of one or the product of its earlier exchanges, and the other a co-reactant, etchant, by-product or radical that it may meet. Such reactions run where doses overlap, and are only analogues of those on a surface. The reaction was listed by rule, so the same pair may react faster in another way, and its molecules may never have been made. Each is taken as a monomer, though some, such as BH3 and many of Al's, dimerise. Formulas show which atoms are joined, and no multiple bonds.", "method": {"program": "PySCF 2.15.1, in Gaussian basis sets with density fitting. Elements beyond Kr have scalar-relativistic core potentials, and lighter ones no relativity.", "search": "The learned potential OrbMol-v2 searched each molecule's shapes, conformers and spins. It sought the path from random guesses with the bonds half made, and by drawing the free molecules together, and followed each saddle down on both sides. Isomers of one complex are taken to interconvert freely.", "structures": "The lowest few forms of each molecule and the lowest path's saddles were relaxed in ωB97X-D3(BJ), in def2-TZVP with def2-SVP on C and H. So were that path's intermediates, and the reactants' complex and the deepest one where the potential binds them by over 34 kJ/mol, in one whole spin. That functional also gave the harmonic vibrations (by finite differences), the dipoles, the Mayer bond orders and the Hirshfeld charges, whose free atoms are spherical, spin-restricted Hartree–Fock ones.", "energies": "Single points on those structures in def2-TZVPD, with no counterpoise correction. ωB97M-V is the main method, and each molecule has the spin that is lowest in it. Open shells are unrestricted, and so is a singlet saddle, pair's complex or molecule with a partly filled d shell, where ωB97X-D3(BJ) finds that lower. Those states were tested for stability only in that functional, from which the others start. The d⁰ molecules of Cr, Ru and Os were tested too, unless a doubt says otherwise, but are taken as open shells only where all four functionals prefer that by 8 kJ/mol or more, since exact exchange favours it. Other singlet molecules are restricted and untested. r²SCAN has no exact exchange, and usually puts barriers too low. Spin–orbit coupling is left out, but for the levels of free O, OH and halogen atoms, which are from separate first-order PBE0 runs in our DFT code.", "CCSD(T)": "On restricted Hartree–Fock orbitals with a frozen core, in def2-TZVPP, plus MP2's change on going to def2-QZVPP. It isn't extrapolated to a complete basis. Transition metals' outer s and p shells, and the d shells of Ga to Br and In to I, are correlated in these valence bases with no counterpoise correction, which overbinds their saddles and complexes (by up to 26 kJ/mol, or 39%, in a few tests in MP2).", "thermal_terms": "Ideal gases at 1 bar, of rigid rotors with unscaled harmonic vibrations, each in one conformer. The entropy of modes under about 100 cm⁻¹ is damped by Grimme's formula. All the methods share these terms.", "rates": "Transition-state theory from the free reactants over each saddle, with Eckart's tunnelling. That is in series with their meeting, as hard spheres 5 Å across, and with the products' parting, by detailed balance with such a meeting (or for a single product, with its falling apart at kT/h). They're forward rates, in the limit of high pressure, with any complex in a steady state. An error of 10 kJ/mol changes one eightfold at 300 °C. The shared entropies' error can be tenfold too, and isn't in the spread."}, "known_errors": ["Against measurements on small molecules, ωB97M-V missed three of our five marks. Its reaction enthalpies are off by 7 kJ/mol on average (8%) in 27 cases with no transition metal, which passed, and by 20 (24%) in 14 with one, which missed. Its 16 rates of abstraction are off threefold on average, which passed. Its 12 other rates are off twentyfold, and their changes between like cases by 106%, which missed. The worst are its only two of transition metals: Ti(NMe2)4 with NH3 is ten million times too slow, for no known reason, and Fe(CO)4 with H2, which changes spin, 20,000 times too fast. Its 20 activation energies are off by 7 kJ/mol (42%), which missed. In that order CCSD(T), which lacks that Ti case, is off by 6%, 16%, elevenfold, eightfold and 21%. Four more cases have no calculated rate. Nearly all the rates are of silanes and germanes, and none is of Mo, W, Ru, Rh or Ir, nor of an exchange between centres, a silylation, an addition to an oxo or a transfer of O.", "In 47 random cases with a rate, most of them small, a separate search from other random starts gave one over ten times higher in 1 (2%), by 300,000 times, and over ten times lower in 2.", "DFT refines only the potential's lowest saddle for a stage, unless that fails. "], "molecules": {"SiHCl3": {"spin": "singlet", "reacting_bonds": ["Si–H 1.47 Å, order 0.94"], "charges_e": ["Si +0.35"], "dipole_D": 0.83, "symmetry_number": 3}, "SiHCl": {"spin": "singlet", "dipole_D": 1.05, "symmetry_number": 1}, "SiH2ClSiCl3": {"spin": "singlet", "reacting_bonds": ["Si–Si 2.32 Å, order 0.91", "Si–H 1.48 Å, order 0.94"], "charges_e": ["Si +0.25", "Si +0.25"], "dipole_D": 1.32, "symmetry_number": 1}}, "the_parted_bond_in_the_product": "Si–H 3.15 Å, order 0.00", "reaction_enthalpy_at_298_K_kJ_mol": {"ωB97M-V": -173.9, "PW6B95-D3(BJ)": -186.1, "PBE0-D3(BJ)": -202.2, "r²SCAN-D4": -202.9, "CCSD(T)": -180.7, "range": "29.0 kJ/mol, 15% of their mean size", "signs": "agree"}, "of_which_zero_point_kJ_mol": 8.6, "reaction_entropy_at_298_K_J_mol_K": -160.0, "ωB97M-V_reaction_free_energy_at_1_bar_kJ_mol": {"100 °C": -113.4, "200 °C": -96.3, "300 °C": -79.4, "400 °C": -62.5}, "paths": [{"whole_spin": "singlet", "tries": 192, "path": "The lowest found. A lower one may exist.", "stages": [{"saddle_between": "the reactants' complex and the product, by descents in DFT", "imaginary_mode_cm-1": "232i", "enthalpy_over_the_free_reactants_at_298_K_kJ_mol": {"ωB97M-V": 14.6, "PW6B95-D3(BJ)": -2.8, "PBE0-D3(BJ)": -16.3, "r²SCAN-D4": -19.4, "CCSD(T)": 15.4, "range": "34.8 kJ/mol, 254% of their mean size", "signs": "differ"}, "of_which_zero_point_kJ_mol": 1.0, "entropy_at_298_K_J_mol_K": -163.0, "parting": ["Si–H 1.64 Å, order 0.50"], "forming": ["Si–Si 2.38 Å, order 0.76", "Si–H 1.78 Å, order 0.43"], "charge_on_the_first_reactants_atoms_e": 0.0, "structure_Å": "Cl 0.00 0.00 0.00; Si -1.47 -0.51 1.33; H -1.52 1.06 1.80; Cl -3.10 -0.92 0.20; Cl -0.66 -2.09 2.31; Si -2.59 0.57 3.14; H -3.31 1.80 2.68; Cl -1.32 1.22 4.63"}]}], "rates": {"°C": [100, 200, 300, 400], "log10_rate_constant_cm3_per_molecule_and_s": {"ωB97M-V": [-17.0, -16.5, -16.1, -15.8], "PW6B95-D3(BJ)": [-14.6, -14.6, -14.5, -14.5], "PBE0-D3(BJ)": [-12.7, -13.1, -13.3, -13.4], "r²SCAN-D4": [-12.3, -12.7, -13.0, -13.2], "CCSD(T)": [-17.1, -16.6, -16.2, -15.9], "range": [4.8, 3.9, 3.2, 2.7]}, "ωB97M-V_log10_chance_per_collision": [-7.6, -7.1, -6.7, -6.5], "ωB97M-V_limited_at_300_°C_by": "a saddle", "ωB97M-V_tunnelling_factor_at_the_highest_saddle": [1.0, 1.0, 1.0, 1.0]}, "doubts": ["A single product has to lose its energy in collisions, so at a reactor's low pressure the rate can be far lower, or the product may fall apart in another way."], "run_times": ["search over shapes, conformers and spins, with the learned potential OrbMol-v2, 3 runs (3 to 8 atoms): 13 to 15 s each on 4 vCPUs (AMD EPYC).", "ωB97X-D3(BJ) relaxations and vibrations, and single points in four functionals, in PySCF, 2 runs (5 to 8 atoms): 83 to 303 s each on 8 vCPUs (AMD EPYC, Intel Xeon).", "ωB97X-D3(BJ) relaxations and vibrations, and single points in four functionals, in PySCF (3 atoms): 33 s on 4 vCPUs (AMD EPYC).", "search for a reaction's path, with the learned potential OrbMol-v2, 2 runs (8 atoms): 154 to 283 s each on 16 vCPUs (AMD EPYC).", "ωB97X-D3(BJ) saddle search and vibrations, and single points in four functionals, in PySCF (8 atoms): 1,544 s on 8 vCPUs (Intel Xeon).", "CCSD(T) in a triple-zeta basis, and MP2 in that and a quadruple-zeta one, in PySCF, 2 runs (8 atoms): 411 to 461 s each on 8 vCPUs (AMD EPYC).", "CCSD(T) in a triple-zeta basis, and MP2 in that and a quadruple-zeta one, in PySCF, 2 runs (3 to 5 atoms): 40 to 143 s each on 4 vCPUs (AMD EPYC)."]}